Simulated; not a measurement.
{"material": "P4₂/nmc HfO₂(001) on Pnna GeAsSe(001)", "family": "junctions of semiconductors and insulators", "design": {"substrate": "GeAsSe", "film": "HfO2 P4_2/nmc", "fit": 1}, "method": "One abrupt interface between two stoichiometric slabs in vacuum, at 0 K, with the film strained to the substrate. Indices are on the axes of each space group's standard setting. Each crystal was relaxed beforehand in r²SCAN+rVV10 in VASP. The learned potential PET-MAD ranked its faces and endings, and with D3 chose the arrangement, and but for magnetic metals and some other magnets set the film's thinning and inner displacements and each slab's far face, which DFT holds as they are. r²SCAN+rVV10 in our DFT code (PAW, 480 eV, dipole correction) relaxed up to 6 Å on each side of the interface, and the same atoms of each slab alone, for up to three pairs of endings. The values are those of the pair with the highest work of separation less the cost of its two cuts, which is the potential's less what the bare slabs gain in DFT. Band edges are those of the unstrained bulk crystals in HSE06, plus any spin–orbit shift from r²SCAN in VASP, lined up by the atoms' potentials in each slab's middle, and followed to the interface along any field there.", "check_against_measurements": {"summary": "The valence offsets were compared with published measurements on 103 pairs, whatever face was measured, and the conduction offsets on 40, many of them derived from measured gaps. They were 0.91 and 0.93 eV off (root mean square). Half of the valence offsets were within 0.38 eV, but 19 missed by over 1 eV, and the worst by 3.9 eV. Sorted afterwards, those with a face that is said to be made neutral by a partly filled plane, or with a warning of a field, did no better than predicting no change, and those with a gap of over 6 eV were about 1.2 eV off. The work and the dipole are unchecked. About a fifth of the library was added after this comparison: most of its magnets, ordered alloys and semimetals, every crystal of over 24 atoms, and those with Pr, Nd or a noble gas.", "properties": {"valence offset": {"bar": "missed, with a mean error in a change of 0.92 eV, against a bar of 0.35 and 1.76 for predicting no change", "least_change_taken_as_resolved": "0.95 eV"}, "conduction offset": {"bar": "missed, with a mean error in a change of 0.70 eV, against a bar of 0.35 and 1.42 for predicting no change", "least_change_taken_as_resolved": "0.95 eV"}}}, "warnings": ["Nothing tests how far the two crystals would react in time, or whether this interface could be grown. Other faces, endings or oxygen contents can give very different values."], "substrate": {"formula": "GeAsSe", "space_group": "Pnna", "lattice_lengths_A": [5.091, 10.189, 11.843], "face": "(001)", "cells_in_the_ending": 1, "outer_planes_before_relaxing": "As₂Se₂, Ge₃ at 1.6 Å, Ge at 1.8 Å", "on_the_relaxed_bare_face": "each element's outermost atom lies at a depth of 0.0 Å for Se, 0.3 Å for As and 1.5 Å for Ge", "hse06_gap_eV": 2.28, "r2scan_rvv10_gap_without_spin_orbit_coupling_eV": 1.83, "spin_orbit_coupling_included": true, "bare_ionisation_energy_eV": 6.04, "bare_electron_affinity_eV": 3.76}, "film": {"formula": "HfO2", "space_group": "P4_2/nmc", "lattice_lengths_A": [3.564, 3.564, 5.152], "face": "(001)", "cells_in_the_ending": 1, "outer_planes_before_relaxing": "O, Hf at 1.0 Å, O at 2.1 Å, O at 2.6 Å", "on_the_relaxed_bare_face": "each element's outermost atom lies at a depth of 0.0 Å for O and 0.9 Å for Hf", "note": "The lattice lengths are the unstrained crystal's, and the bare levels the strained film's.", "hse06_gap_eV": 6.3, "r2scan_rvv10_gap_without_spin_orbit_coupling_eV": 5.16, "spin_orbit_coupling_included": true, "bare_ionisation_energy_eV": 9.03, "bare_electron_affinity_eV": 2.72}, "fit": "4 cells of HfO₂(001) on 1 of GeAsSe(001), with [110] along [100], in 51.9 Å² and 132 atoms; the film is strained by +1.1% and +1.0% in the plane and −0.3% along its normal", "values": {"valence_offset_eV": -2.21, "conduction_offset_eV": 1.82, "work_of_separation_J_per_m2": 0.49, "shortest_distance_across_A": 2.99, "interface_dipole_eV": 0.78, "alignment": "straddling (type I), with the lower conduction edge in GeAsSe and the higher valence edge in GeAsSe"}, "standard_errors": {}, "definitions": {"valence_offset_eV": "The film's valence edge less the substrate's.", "conduction_offset_eV": "The film's conduction edge less the substrate's.", "work_of_separation_J_per_m2": "The energy to part the interface into two relaxed slabs, with the film still strained.", "shortest_distance_across_A": "The shortest distance between an atom of the substrate and one of the film.", "interface_dipole_eV": "How far joining raises the film's levels against the substrate's, from where a common vacuum level puts them."}, "search": ["the learned potential PET-MAD, with D3's dispersion, relaxed 32 placings, and has a work of separation of 0.47 J/m² for this one", "GeAsSe ends, before relaxing and in one cell of its face, in As₂Se₂, Ge₃ at 1.6 Å, Ge at 1.8 Å", "HfO₂ ends, before relaxing and in one cell of its face, in O, Hf at 1.0 Å, O at 2.1 Å, O at 2.6 Å"], "other_endings": [], "bonding": "shortest distance across 2.99 Å (O–Se, the film's atom first); contacts within 1.17 times their covalent radii and 0.7 Å of both atoms' shortest: Hf–Se 3.9 per nm² at 3.18–3.19 Å, Hf–As 3.9 per nm² at 3.33 Å", "structure": {"cell_A": [[5.091, 0.0, 0.0], [0.0, 10.189, 0.0], [0.0, 0.0, 53.76]], "symbols": "Se Se As As Ge Ge Ge Ge As As Se Se Se Se As As Ge Ge Ge Ge As As Se Se Se Se As As Ge Ge Ge Ge As As Se Se Se Se As As Ge Ge Ge Ge As As Se Se O Hf O O Hf O O Hf O O Hf O O Hf O O Hf O O Hf O O Hf O O Hf O O Hf O O Hf O O Hf O O Hf O O Hf O O Hf O O Hf O O Hf O O Hf O O Hf O O Hf O O Hf O O Hf O O Hf O O Hf O O Hf O O Hf O O Hf O O Hf O", "substrate_atoms": 48, "positions_from_the_learned_potential_A": [[4.74, 1.58, 6.6], [2.9, 8.61, 6.6], [0.4, 5.96, 6.87], [2.15, 4.23, 6.88], [3.82, 10.19, 8.08], [1.52, 7.64, 8.28], [1.03, 2.56, 8.27], [3.82, 5.1, 8.48], [0.41, 9.31, 9.68], [2.15, 0.88, 9.67], [4.72, 3.49, 9.95], [2.92, 6.7, 9.95], [0.36, 6.69, 12.58], [2.18, 3.5, 12.58], [4.69, 0.87, 12.81], [2.95, 9.32, 12.81], [1.27, 5.09, 14.06], [3.6, 2.55, 14.24], [4.04, 7.64, 14.24], [1.27, 0.0, 14.41], [4.69, 4.22, 15.66], [2.95, 5.97, 15.66], [0.36, 8.6, 15.9], [2.18, 1.59, 15.9], [4.73, 1.59, 18.5], [2.91, 8.6, 18.5], [0.4, 5.97, 18.73], [2.15, 4.22, 18.73], [3.82, 0.0, 19.98], [1.5, 7.64, 20.16], [1.05, 2.55, 20.16], [3.82, 5.09, 20.34], [0.4, 9.32, 21.59], [2.15, 0.87, 21.59], [4.73, 3.5, 21.82], [2.91, 6.69, 21.82], [0.36, 6.68, 24.47], [2.19, 3.54, 24.47], [4.7, 0.9, 24.67], [2.95, 9.33, 24.66], [1.27, 5.11, 25.97], [3.63, 2.57, 26.11], [4.01, 7.65, 26.1], [1.28, 0.02, 26.24], [4.7, 4.23, 27.54], [2.94, 6.0, 27.54], [0.34, 8.64, 27.72], [2.21, 1.58, 27.72], [2.06, 0.82, 47.16], [3.33, 9.73, 46.24], [2.06, 8.46, 45.32], [2.06, 0.82, 44.57], [0.77, 9.75, 43.61], [2.06, 8.49, 42.63], [2.06, 0.86, 42.01], [3.32, 9.76, 41.01], [2.05, 8.48, 39.98], [2.05, 0.84, 39.47], [0.78, 9.76, 38.44], [2.05, 8.49, 37.41], [2.05, 0.85, 36.9], [3.32, 9.76, 35.87], [2.08, 8.46, 34.87], [2.1, 0.83, 34.24], [0.79, 9.74, 33.28], [2.26, 8.65, 32.34], [2.43, 1.17, 31.45], [3.85, 0.06, 30.55], [2.58, 8.91, 29.67], [2.06, 5.91, 47.16], [3.33, 4.64, 46.24], [2.06, 3.36, 45.32], [2.06, 5.91, 44.57], [0.77, 4.65, 43.61], [2.06, 3.4, 42.63], [2.06, 5.95, 42.01], [3.32, 4.66, 41.01], [2.05, 3.39, 39.98], [2.05, 5.94, 39.47], [0.78, 4.66, 38.44], [2.05, 3.39, 37.41], [2.05, 5.94, 36.9], [3.32, 4.66, 35.87], [2.06, 3.38, 34.87], [2.09, 5.92, 34.25], [0.79, 4.63, 33.3], [2.23, 3.54, 32.34], [2.42, 6.27, 31.48], [3.85, 5.14, 30.6], [2.5, 3.88, 29.69], [4.61, 3.37, 47.16], [0.79, 2.09, 46.24], [4.61, 0.81, 45.32], [4.61, 3.37, 44.57], [3.31, 2.11, 43.61], [4.61, 0.85, 42.63], [4.61, 3.4, 42.01], [0.78, 2.12, 41.01], [4.6, 0.84, 39.98], [4.6, 3.39, 39.47], [3.32, 2.12, 38.44], [4.6, 0.85, 37.41], [4.6, 3.39, 36.9], [0.78, 2.12, 35.87], [4.63, 0.81, 34.86], [4.62, 3.37, 34.26], [3.34, 2.09, 33.27], [4.81, 1.01, 32.32], [4.94, 3.7, 31.5], [1.28, 2.6, 30.59], [5.06, 1.34, 29.66], [4.61, 8.46, 47.16], [0.79, 7.19, 46.24], [4.61, 5.91, 45.32], [4.61, 8.46, 44.57], [3.31, 7.2, 43.61], [4.61, 5.94, 42.63], [4.61, 8.5, 42.01], [0.78, 7.21, 41.01], [4.6, 5.94, 39.98], [4.6, 8.48, 39.47], [3.32, 7.21, 38.44], [4.6, 5.94, 37.41], [4.6, 8.49, 36.9], [0.78, 7.21, 35.87], [4.63, 5.91, 34.87], [4.64, 8.46, 34.24], [3.33, 7.19, 33.29], [4.8, 6.1, 32.35], [4.98, 8.83, 31.45], [1.32, 7.7, 30.58], [0.03, 6.36, 29.68]], "relaxed_positions_A": [[4.74, 1.58, 6.6], [2.9, 8.61, 6.6], [0.4, 5.96, 6.87], [2.15, 4.23, 6.88], [3.82, 10.19, 8.08], [1.52, 7.64, 8.28], [1.03, 2.56, 8.27], [3.82, 5.1, 8.48], [0.41, 9.31, 9.68], [2.15, 0.88, 9.67], [4.72, 3.49, 9.95], [2.92, 6.7, 9.95], [0.36, 6.69, 12.58], [2.18, 3.5, 12.58], [4.69, 0.87, 12.81], [2.95, 9.32, 12.81], [1.27, 5.09, 14.06], [3.6, 2.55, 14.24], [4.04, 7.64, 14.24], [1.27, 0.0, 14.41], [4.69, 4.22, 15.66], [2.95, 5.97, 15.66], [0.36, 8.6, 15.9], [2.18, 1.59, 15.9], [4.73, 1.59, 18.5], [2.91, 8.6, 18.5], [0.4, 5.97, 18.73], [2.15, 4.22, 18.73], [3.82, 0.0, 19.98], [1.5, 7.64, 20.16], [1.05, 2.55, 20.16], [3.82, 5.09, 20.34], [0.4, 9.32, 21.59], [2.15, 0.87, 21.59], [4.73, 3.5, 21.82], [2.91, 6.69, 21.82], [0.37, 6.7, 24.45], [2.19, 3.52, 24.45], [4.7, 0.89, 24.64], [2.95, 9.33, 24.64], [1.28, 5.11, 25.94], [3.64, 2.57, 26.08], [4.01, 7.65, 26.09], [1.28, 0.02, 26.24], [4.7, 4.24, 27.52], [2.95, 5.98, 27.52], [0.35, 8.63, 27.71], [2.21, 1.6, 27.7], [2.05, 0.8, 47.16], [3.32, 9.71, 46.24], [2.06, 8.44, 45.32], [2.05, 0.8, 44.57], [0.76, 9.73, 43.61], [2.05, 8.47, 42.63], [2.06, 0.84, 42.01], [3.32, 9.74, 41.01], [2.05, 8.46, 39.98], [2.05, 0.82, 39.47], [0.77, 9.74, 38.44], [2.05, 8.47, 37.41], [2.05, 0.83, 36.9], [3.32, 9.74, 35.87], [2.07, 8.44, 34.87], [2.08, 0.82, 34.25], [0.78, 9.72, 33.28], [2.26, 8.65, 32.35], [2.42, 1.17, 31.45], [3.86, 0.07, 30.56], [2.61, 8.92, 29.68], [2.05, 5.89, 47.16], [3.32, 4.62, 46.24], [2.06, 3.34, 45.32], [2.05, 5.89, 44.57], [0.76, 4.64, 43.61], [2.05, 3.38, 42.63], [2.06, 5.93, 42.01], [3.32, 4.64, 41.01], [2.05, 3.37, 39.98], [2.05, 5.92, 39.47], [0.77, 4.64, 38.44], [2.05, 3.37, 37.41], [2.05, 5.92, 36.9], [3.32, 4.64, 35.87], [2.05, 3.36, 34.88], [2.07, 5.91, 34.26], [0.78, 4.62, 33.3], [2.24, 3.54, 32.36], [2.43, 6.28, 31.49], [3.86, 5.16, 30.61], [2.51, 3.89, 29.71], [4.6, 3.35, 47.16], [0.78, 2.07, 46.24], [4.6, 0.8, 45.32], [4.6, 3.35, 44.57], [3.31, 2.09, 43.61], [4.6, 0.83, 42.63], [4.6, 3.38, 42.01], [0.77, 2.1, 41.01], [4.59, 0.82, 39.98], [4.59, 3.37, 39.47], [3.32, 2.1, 38.44], [4.59, 0.83, 37.41], [4.59, 3.37, 36.9], [0.77, 2.1, 35.87], [4.61, 0.8, 34.87], [4.61, 3.36, 34.27], [3.33, 2.08, 33.28], [4.8, 1.01, 32.34], [4.95, 3.71, 31.5], [1.29, 2.61, 30.59], [5.06, 1.35, 29.67], [4.6, 8.44, 47.16], [0.78, 7.17, 46.24], [4.6, 5.89, 45.32], [4.6, 8.44, 44.57], [3.31, 7.18, 43.61], [4.6, 5.93, 42.63], [4.6, 8.48, 42.01], [0.77, 7.19, 41.01], [4.59, 5.92, 39.98], [4.59, 8.46, 39.47], [3.32, 7.19, 38.44], [4.59, 5.92, 37.41], [4.59, 8.47, 36.9], [0.77, 7.19, 35.87], [4.6, 5.9, 34.88], [4.64, 8.46, 34.25], [3.32, 7.17, 33.3], [4.79, 6.09, 32.36], [5.0, 8.84, 31.45], [1.34, 7.71, 30.58], [0.05, 6.37, 29.71]], "largest_force_eV_per_A": 0.07}, "run_times": ["structure search with the learned potential PET-MAD and D3 (132 atoms): 355 s on 16 vCPUs (AMD EPYC).", "r²SCAN+rVV10 potentials and edges of a bulk crystal in our DFT code, 2 runs (6 to 24 atoms): 4 to 32 s each on 16 vCPUs (AMD EPYC, Intel Xeon).", "HSE06 band edges of a bulk crystal in our DFT code (24 atoms): 33 s on 60 vCPUs (Intel Xeon).", "HSE06 band edges of a bulk crystal in our DFT code (6 atoms): 7 s on 16 vCPUs (AMD EPYC).", "r²SCAN+rVV10 relaxation of a slab in our DFT code, 3 runs (48 to 132 atoms): 30 to 447 s each on 16 vCPUs (AMD EPYC).", "r²SCAN+rVV10 single point of a slab in our DFT code, 3 runs (48 to 132 atoms): 25 to 157 s each on 16 vCPUs (AMD EPYC)."]}